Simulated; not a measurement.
{"formula": "Fr2DyAgF6", "space_group": "Fm-3m", "property": "effective masses", "method": {"name": "r²SCAN without spin–orbit coupling or phonons, as the bare bands' conductivity masses, averaged over each edge's carriers at 300 K", "program": "Our DFT code and BoltzTraP2 26.3.1"}, "notes": ["The distance to the next band is the least at one k-point, among the states within 0.1 eV of the edge.", "Spin–orbit coupling on its heavy atoms can change the masses markedly.", "Real 4f levels, which are left out, can lie within the gap, and then take the place of a band edge.", "Spin–orbit coupling splits a degenerate valence top, and in our tests on nine cubic crystals made the holes' density-of-states mass 1.8 times lighter.", "The remaining notes are on the crystal's structure and ground state.", "Nearly all the compounds of Fr from which the hull is built are copies of like elements' compounds, so a missing competing phase is likelier than usual.", "Dy is calculated as trivalent, with its 4f electrons held in the core, so their moment and levels are left out. Its PAW file is pslibrary's, regenerated with an added f projector that was set by agreement with VASP.", "r²SCAN puts Cu's and Ag's filled d levels too high, so such a compound's gap is typically 1 to 2 eV too narrow, and can close.", "The ground state's values with spin–orbit coupling are our DFT code's without it, plus the changes that VASP finds in r²SCAN, since our DFT code can't add it with our PAW files that hold 4f electrons in the core."], "caution": "Some of these results are doubtful; see the notes after them.", "values": {"electron_mass_mₑ": 0.46, "electron_density_of_states_mass_mₑ": 0.45, "effective_density_of_conduction_states_at_300_K_per_cm3": 7.7e+18, "conduction_bottom_at": "Γ", "distance_to_the_next_conduction_band_eV": 2.76, "hole_mass_mₑ": 3.9, "hole_density_of_states_mass_mₑ": 20, "effective_density_of_valence_states_at_300_K_per_cm3": 2.3e+21, "valence_top_at": "L", "distance_to_the_next_valence_band_eV": 0.0}, "structure": {"cell": {"a": 9.291}, "sites": [["Fr", "8c", 0.25, 0.25, 0.25], ["Ag", "4a", 0, 0, 0], ["Dy", "4b", 0.5, 0.5, 0.5], ["F", "24e", 0.2662, 0, 0]], "relaxed_in": "r²SCAN", "starting_structure": "a guess, made by putting other elements into another crystal's structure, with its cell estimated from like compounds, by learned potentials and a fit to DFT's volumes"}, "ground_state": {"method": "r²SCAN", "program": "our DFT code", "energy_above_hull_meV_per_atom": 0, "magnetic_order_without_4f_moments": "none"}, "notes_on_the_results": {"notes": ["Two bands meet at the valence top, to within 5 meV."], "on_the_method": {"known_error": "We have no test on bands as narrow as its holes', whose masses depend strongly on the functional, and whose real carriers often hop as small polarons."}}, "run_times": {"this_property": ["Our DFT code, r²SCAN single point with band energies, 3 runs (10 atoms, 4×4×4 k-mesh): from 7 s (bands at 1 k-point) to 36 s (bands at 99 k-points) on 4 vCPUs (Intel Xeon), summing to 57 s.", "Our DFT code, r²SCAN single point with band energies, 3 runs (10 atoms, 4×4×4 k-mesh): from 9 s to 22 s (both of those: bands at 320 k-points) on 16 vCPUs, summing to 49 s.", "BoltzTraP2, band interpolation and Boltzmann transport (10 atoms, 3 bands, 202 irreducible k-points): 5 s on 4 vCPUs (AMD EPYC).", "Together these used 17 vCPU-minutes."]}}